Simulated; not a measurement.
{"material": "amorphous Ge₂₇Si₁₄Sb₁₁Se₄₈", "family": "chalcogenide glasses", "design": {"Ge": 27, "As": 0, "Sb": 11, "Si": 14, "Ga": 0, "chalcogens": {"Se": 100}}, "nominal_atomic_percent": {"Ge": 27, "Si": 14, "Sb": 11, "Se": 48.0}, "method": "One small cell of this glass, which a learned potential quenched from the melt. r²SCAN-D3 in the DFT code relaxed the atoms without spin, in a cell whose volume the potential had set, and HSE06 was run on the result. A gap lies between a cell's highest filled and lowest empty levels at Γ. The gap without tail states leaves about four orbitals per hundred atoms out of each band. The formation energy is from the elements' crystals, with no correction. The quench is many orders of magnitude faster than any real melt's, and the glass has no hydrogen or pores, so a deposited film may be denser or lighter. This composition may crystallise or unmix when it is really melted. In tests r²SCAN-D3 lowered the potential's resting cells by 20 to 75 meV/atom, so the potential's structures are approximate.", "check_against_measurements": "None of these values has been checked against measurements.", "atoms_in_the_cell": {"Ge": 21, "Sb": 8, "Se": 37, "Si": 11}, "shows_crystalline_order": false, "formation_energy_ev_per_atom": -0.159, "r2scan_gap_ev": 0.555, "r2scan_gap_without_tail_states_ev": 1.296, "hse06_gap_ev": 0.834, "hse06_gap_without_tail_states_ev": 1.649, "relaxation": {"converged": true, "steps": 12, "energy_change_ev": -2.106, "largest_force_left_ev_per_angstrom": 0.054}, "structure_from_the_learned_potential": {"cubic_cell_side_angstrom": 13.103, "positions_angstrom": {"Ge": [[6.513, 10.241, 12.699], [2.75, 12.258, 5.64], [7.72, 12.063, 9.228], [11.009, 8.676, 12.499], [1.085, 8.056, 10.228], [0.204, 7.807, 6.844], [3.379, 6.004, 0.436], [1.687, 1.307, 6.586], [0.159, 0.649, 8.465], [9.779, 11.715, 10.532], [1.809, 1.125, 10.275], [2.397, 3.469, 9.476], [9.206, 4.158, 7.947], [9.336, 5.159, 10.213], [11.073, 0.228, 1.688], [8.719, 11.554, 12.857], [0.253, 5.348, 6.233], [12.429, 11.666, 5.763], [11.28, 7.737, 8.239], [11.019, 10.238, 8.723], [6.304, 5.788, 6.297]], "Sb": [[11.884, 6.324, 10.414], [12.896, 4.212, 8.697], [2.242, 8.997, 7.966], [1.076, 0.672, 12.769], [10.685, 1.734, 7.875], [8.575, 13.024, 6.808], [11.705, 2.159, 12.966], [5.627, 8.119, 1.135]], "Se": [[6.923, 3.742, 7.333], [6.355, 1.853, 3.599], [10.082, 10.872, 6.497], [6.461, 0.779, 10.136], [3.405, 12.681, 3.322], [8.5, 3.73, 11.943], [0.069, 2.552, 5.264], [6.978, 11.467, 3.261], [3.13, 12.317, 9.597], [12.078, 3.585, 2.072], [5.523, 5.654, 4.03], [2.63, 3.041, 2.62], [1.497, 4.58, 12.561], [3.319, 2.862, 7.302], [2.794, 7.994, 12.068], [12.911, 9.234, 4.827], [8.027, 7.448, 6.335], [4.064, 6.663, 7.057], [4.777, 11.915, 13.004], [10.521, 10.949, 1.211], [5.102, 12.561, 6.374], [12.461, 7.411, 0.949], [1.906, 6.547, 3.611], [7.621, 6.849, 10.378], [11.167, 5.556, 5.085], [0.197, 11.227, 8.176], [10.531, 0.914, 10.373], [4.265, 5.026, 9.91], [7.712, 6.636, 0.987], [3.916, 9.269, 4.488], [6.153, 10.23, 10.154], [13.069, 9.951, 11.53], [0.2, 0.024, 2.74], [4.685, 2.565, 12.751], [9.866, 0.795, 3.71], [8.139, 0.717, 0.47], [1.713, 10.145, 1.776]], "Si": [[7.87, 0.394, 2.722], [5.475, 12.939, 4.177], [9.912, 6.236, 6.854], [0.522, 2.277, 3.041], [7.135, 5.547, 12.185], [4.905, 4.75, 12.058], [0.961, 8.768, 0.159], [1.804, 8.85, 3.665], [2.486, 2.744, 0.352], [3.849, 6.993, 4.804], [5.064, 12.213, 10.777]]}}, "structure_relaxed_by_dft": {"cubic_cell_side_angstrom": 13.103, "positions_angstrom": {"Ge": [[6.473, 10.096, 12.547], [2.484, 12.535, 5.888], [7.522, 12.077, 9.205], [11.017, 8.482, 12.636], [1.143, 7.781, 10.407], [0.443, 7.782, 6.974], [3.53, 6.11, 0.568], [1.648, 1.65, 6.737], [0.017, 1.631, 8.683], [9.623, 11.659, 10.343], [1.867, 1.561, 10.35], [2.748, 3.753, 9.371], [9.258, 3.985, 7.722], [9.307, 4.897, 10.019], [11.11, 0.084, 1.545], [8.667, 11.436, 12.686], [0.493, 5.338, 6.054], [13.019, 11.787, 5.917], [11.366, 7.564, 8.215], [10.799, 10.096, 8.621], [6.426, 5.778, 6.103]], "Sb": [[11.704, 6.067, 10.456], [0.118, 4.358, 8.687], [1.98, 9.448, 8.358], [1.373, 0.726, 12.855], [10.314, 1.375, 7.527], [8.038, 12.707, 6.703], [11.922, 2.093, 12.87], [5.962, 8.128, 1.091]], "Se": [[7.005, 3.647, 6.948], [6.32, 1.632, 3.609], [9.995, 10.965, 6.48], [6.381, 0.775, 10.266], [3.202, 12.641, 3.536], [8.579, 3.639, 11.905], [12.937, 2.547, 5.304], [6.784, 11.294, 3.324], [2.926, 12.571, 9.617], [11.887, 3.43, 1.978], [5.581, 5.785, 3.822], [2.486, 3.058, 2.81], [1.599, 4.637, 12.566], [3.371, 3.252, 7.072], [2.881, 8.097, 12.282], [13.019, 9.322, 5.052], [8.171, 7.363, 6.402], [4.369, 6.727, 6.971], [4.692, 11.702, 12.96], [10.426, 10.741, 1.084], [4.909, 12.491, 6.537], [12.517, 7.258, 1.088], [1.941, 6.635, 3.642], [7.776, 6.736, 10.279], [11.363, 5.816, 4.919], [13.063, 11.185, 8.428], [10.163, 0.87, 10.111], [4.682, 5.088, 9.867], [8.074, 6.673, 0.9], [3.89, 9.343, 4.573], [5.85, 10.342, 9.874], [13.055, 9.755, 11.64], [0.153, 13.099, 2.725], [4.807, 2.787, 13.011], [9.85, 0.465, 3.557], [7.992, 0.497, 0.407], [1.644, 10.199, 1.866]], "Si": [[7.781, 0.147, 2.675], [5.306, 12.779, 4.3], [10.067, 6.097, 6.728], [0.365, 2.261, 3.121], [7.283, 5.525, 12.196], [4.981, 4.951, 12.14], [0.96, 8.69, 0.326], [1.82, 8.916, 3.749], [2.566, 2.899, 0.495], [3.948, 7.06, 4.757], [4.845, 12.261, 10.756]]}}, "run_times": ["a learned potential's quench at 0.5 K/ps in LAMMPS, 4 melts to a run, 4 runs (400 atoms): 5,257 to 5,336 s each on 4 vCPUs (Intel Xeon).", "a learned potential's quench of 6 small cells in LAMMPS (77 atoms): 269 s on 4 vCPUs (AMD EPYC).", "r²SCAN-D3 relaxation, 6 runs (77 to 82 atoms): 89 to 536 s each on 16 vCPUs (AMD EPYC, Intel Xeon).", "r²SCAN-D3 single point, 6 runs (77 to 82 atoms): 10 to 33 s each on 16 vCPUs (AMD EPYC, Intel Xeon).", "HSE06 single point, 6 runs (77 to 82 atoms): 26 to 66 s each on 16 vCPUs (AMD EPYC, Intel Xeon)."]}